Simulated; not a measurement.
{"formula": "Y2Ru4Ge3P", "space_group": "P4mm", "property": "plasma frequency and Fermi velocity", "method": {"name": "r²SCAN", "program": "The DFT code and BoltzTraP2 26.3.1", "known_error": "In our tests on 28 metals, its plasma frequencies missed the measured ones by 13% in the median and were mostly too high, most of all in the magnets Fe and FeSn, at 1.7 and 2.6 times the measured."}, "notes": ["BoltzTraP2 interpolated the bands from 126 irreducible k-points. The sums over the Fermi surface are at 300 K, without spin–orbit coupling. The plasma frequency is Drude's, unscreened. All electrons are taken to have one mean free path λ, which isn't calculated. Correlations that make electrons heavier are left out."], "structure": {"cell": {"a": 4.175, "c": 9.799}, "sites": [["Y", "1a", 0, 0, 0], ["Y", "1b", 0.5, 0.5, 0.493], ["Ru", "2c", 0.5, 0, 0.2439], ["Ru", "2c", 0.5, 0, 0.7582], ["Ge", "1a", 0, 0, 0.3679], ["Ge", "1a", 0, 0, 0.6284], ["Ge", "1b", 0.5, 0.5, 0.1194], ["P", "1b", 0.5, 0.5, 0.8619]], "relaxed_in": "r²SCAN", "starting_structure": "a guess, made by putting other elements into another crystal's structure, and relaxing or resizing it with learned potentials"}, "values": {"plasma_frequency_eV": 4.36, "rms_fermi_velocity_1e5_m_per_s": 5.3, "resistivity_times_mean_free_path_1e-16_ohm_m2": 15.0, "lowest_plasma_frequency_eV": 3.8, "highest_plasma_frequency_eV": 5.31, "resistivity_times_mean_free_path_along_best_axis_1e-16_ohm_m2": 11.0, "resistivity_times_mean_free_path_along_worst_axis_1e-16_ohm_m2": 18.3}, "ground_state": {"method": "r²SCAN", "program": "dft", "energy_above_hull_meV_per_atom": 1, "magnetic_order": "none"}, "notes_on_the_results": {"notes": ["The plasma frequency is 3.80 eV in the ab plane and 5.31 along c, with a root mean square of 4.36. On their own k-mesh, these sums have 0.44 states per eV and atom at the Fermi level.", "The resistivity times λ is 18.3 × 10⁻¹⁶ Ω m² in the ab plane and 11.0 along c, with a harmonic mean of 15.0."]}, "run_times": {"this_property": ["r²SCAN single point with band energies (10 atoms, 256 k-points, bands at 56 k-points): 22 s on 4 vCPUs (AMD EPYC).", "r²SCAN single point with band energies, 2 runs (10 atoms, 256 k-points): 10 s (bands at 126 k-points) and 24 s (bands at 320 k-points) on 16 vCPUs (AMD EPYC).", "BoltzTraP2, band interpolation and Boltzmann transport, 2 runs (10 atoms): 5 s (8 bands, 56 irreducible k-points) and 5 s (9 bands, 126 irreducible k-points) on 4 vCPUs (Intel Xeon).", "Together these used 11 vCPU-minutes."]}}